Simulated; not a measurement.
{"formula": "HfMnSb", "space_group": "Pnma", "property": "magnetocrystalline anisotropy and orbital moments", "method": {"name": "r²SCAN with spin–orbit coupling, in the projected form, by second variation, summed by tetrahedra, without the spins' canting", "program": "dft", "known_error": "On 20 ferromagnetic metals in our tests, given their measured structures and orders, it had the measured easy direction for 16 and the anisotropy constant within a factor of two for 10, but another order can reverse its sign. r²SCAN has no unique form for spins that can tilt. On 60 random magnets with small cells, in the DFT code but with smearing, older PAW data and coarser k-meshes, the spin–orbit part in its multicollinear form, which we trust less, differed from the projected form's by a median of 21%, and had the other sign for 6."}, "notes": ["These values belong to the calculated collinear order, which may well not be the real one, and another order would have others.", "With so heavy an element, second variation can be a third off a self-consistent result.", "The anisotropy is for 0 K, and includes the dipolar energy. We haven't tested the orbital moments against measurements.", "The remaining notes are on the crystal's structure and ground state.", "r²SCAN can give a metal moments that are too large, or that the real one lacks, and can choose the wrong order.", "r²SCAN's large moments on Mn made several metals' volumes over 5% too large in our tests."], "structure": {"cell": {"a": 6.929, "b": 4.008, "c": 8.245}, "sites": [["Hf", "4c", 0.038, 0.25, 0.1674], ["Mn", "4c", 0.1396, 0.25, 0.5601], ["Sb", "4c", 0.262, 0.25, 0.8659]], "relaxed_in": "r²SCAN", "starting_structure": "a guess, made by putting other elements into another crystal's structure, and relaxing or resizing it with learned potentials"}, "values": {"anisotropy_constant_MJ_per_m3": 0.66, "anisotropy_energy_meV_per_magnetic_atom": 0.24, "easy_axis": "b", "hard_axis": "a", "direction_is_clear_of_the_k_point_error": true, "orbital_moments_μB": {"spins along b": {"Hf": -0.001, "Mn": 0.056}, "spins along c": {"Hf": -0.015, "Mn": 0.056}}}, "ground_state": {"method": "r²SCAN", "program": "dft", "energy_above_hull_meV_per_atom": 44, "magnetic_order": "antiferromagnetic"}, "notes_on_the_results": {"notes": ["In the calculated order, spins are parallel out to 4.01 Å, and opposed in all of the Mn–Mn pairs at 4.67 Å and in all at 4.83 Å. The real crystal's pattern can be another.", "Spin–orbit coupling is added to the collinear state by second variation. In r²SCAN the spin moments within atomic spheres are Hf ±0.03, Mn ±3.38 μB.", "The easiest direction is b. Spins along c cost 0.235 meV per magnetic atom more, and along a, the hardest, 0.466. The barrier between the first two is K = 0.66 MJ/m³, to within about 0.11 from the k-points and how they are summed.", "In meV per magnetic atom, the energy along c less that along b is made of +0.240 from spin–orbit coupling in second variation with smearing, −0.079 from removing the smearing and +0.075 from the dipolar fields between the atoms (without a sample's shape). Half the change in each element's spin–orbit energy is Hf +0.218, Mn −0.015, Sb +0.045. That splits what two elements cause together equally between them, and would add up to the first part if second order were exact.", "Orbital moments are means over a site's atoms, projected on orthogonalised (Löwdin) atomic orbitals, in second variation, and positive where parallel to the atom's spin.", "The dipolar part is summed over the spin density of the run without spin–orbit coupling. It leaves out each atom's field on itself, taking an atom to be all the points that lie nearest to it. With touching spheres as the atoms, it would be +0.074 meV per magnetic atom, in place of +0.075.", "In its projected form, r²SCAN sees the spin density only along the direction that is being tested, so a tilt of the spins away from that direction has no exchange field. Symmetry lets the spins cant when they lie along some of these directions. The projected form leaves out the energy of that canting, which can exceed the whole anisotropy, and reverse its sign.", "The finest k-mesh has 6,750 points. The directions' energies are summed on it by tetrahedra, which have no smearing but converge more slowly with the k-mesh. The density, the spin and orbital moments and the elements' shares have a Gaussian smearing of 0.1 eV. The PAW data and the cutoff, of 528 eV, are the defaults of the DFT code."]}, "run_times": {"this_property": ["r²SCAN single point (12 atoms, 250 k-points, spin-polarised): 30 s on 16 vCPUs (Intel Xeon).", "NumPy and SciPy, dipolar sum over the spin density: 3 s on 16 vCPUs (Intel Xeon).", "r²SCAN single point with force-theorem magnetic anisotropy, continued from the converged state, 2 runs (12 atoms, 250 k-points, spin-polarised): 4.8 min (2,000-point k-mesh for the non-self-consistent bands) and 12 min (6,750-point k-mesh for the non-self-consistent bands) on 16 vCPUs (Intel Xeon).", "Together these used 4.7 vCPU-hours."]}}